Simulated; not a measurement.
{"conductor": "Cu (fcc)", "boundary": "Σ9 (111)/(-1-15)[1-10] asymmetric tilt boundary", "disorientation_deg": 38.9, "guest": "Mn", "method": "Landauer transmission from plane-wave DFT, on a structure relaxed in r²SCAN.", "no_result": [{"guests_per_nm2": 1.0, "no_result": "In the relaxation a grain distorted to its middle."}, {"guests_per_nm2": 3.01, "no_result": "In the relaxation a grain distorted to its middle."}], "run_times": ["r²SCAN relaxation between two leads, in the DFT code (110 atoms): 19 s on one H200.", "r²SCAN relaxation of a bicrystal and its third vector, in the DFT code, 3 runs (72 to 216 atoms): 72 to 1,036 s each on 32 vCPUs (AMD EPYC, Intel Xeon).", "r²SCAN relaxation of a bicrystal and its third vector, in the DFT code (72 atoms): 93 s on 16 vCPUs (Intel Xeon 6975P-C)."]}